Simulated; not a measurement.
{"series": "Ordered monolayers: R = butyl; bare CoSi₂(111), ending in a Si–Co–Si trilayer; 3.28 molecules per nm²", "what_changes": "the head", "about": "These values are gathered from the members' own records, and the series may have further members that aren't given here. A pair of members is compared in the methods that have both. The methods disagree on it if two put it in opposite orders, each by more than any stated margin, and it's otherwise too close to tell if one is within that margin. Signs are counted likewise. A percentage is null where the mean size is within the margin. Agreement between methods doesn't show that they're right.", "quantities": [{"quantity": "the energy of the equation, per molecule, in eV", "methods_and_checks": ["Plane-wave PAW DFT in VASP 6.6.1, at 0 K with no vibrations. rev-vdW-DF2 relaxed the structures, and r²SCAN+rVV10, optB88-vdW and BEEF-vdW are single points on those. These calculations missed our marks against measured monolayers, as their changes of work function are off by 69 to 87%, mostly too negative, and their energies are unchecked. A second, harder search of 55 random layers found a packing over 0.1 eV lower for 3 of them, by up to 0.3 eV (16%). It moved their changes of work function, which depend strongly on the packing, by about 0.14 eV (12%) on average, and by up to 1.6 eV."], "members": [{"member": "R–COOH → RCOO* + ½ H₂", "rev-vdW-DF2": -1.34, "r²SCAN+rVV10": -1.51, "optB88-vdW": -1.46, "BEEF-vdW": -1.06}, {"member": "R–NH₂ → RNH₂*", "note": "Not every molecule has a bond to the face, going by distances.", "rev-vdW-DF2": -1.15, "r²SCAN+rVV10": -1.26, "optB88-vdW": -1.24, "BEEF-vdW": -0.89}, {"member": "R–PO(OH)₂ → RPO₃H* + ½ H₂", "note": "A proton has passed between the cell's heads, which hold 0 and 2 acidic H, so the equation gives only their average form. One of the face's Co has moved by 1.0 Å under the layer, and the values include that change of the face.", "rev-vdW-DF2": -2.24, "r²SCAN+rVV10": -2.61, "optB88-vdW": -2.27, "BEEF-vdW": -1.9}, {"member": "R–SH → RS* + ½ H₂", "rev-vdW-DF2": -1.69, "r²SCAN+rVV10": -1.85, "optB88-vdW": -1.7, "BEEF-vdW": -1.35}], "agreement": {"margin": 0.1, "all methods": {"on_each_member's_sign": {"agree": 4, "disagree": 0}, "on_each_pair's_order": {"agree": 6, "disagree": 0}}, "r²SCAN+rVV10 against rev-vdW-DF2": {"on_each_member's_sign": {"agree": 4, "disagree": 0}, "on_each_pair's_order": {"agree": 6, "disagree": 0}, "mean_difference": -0.202, "mean_absolute_difference_as_percent_of_the_mean_size": 12.6, "mean_absolute_difference_in_changes_between_members_as_percent_of_their_mean_size": 21.8}, "optB88-vdW against rev-vdW-DF2": {"on_each_member's_sign": {"agree": 4, "disagree": 0}, "on_each_pair's_order": {"agree": 6, "disagree": 0}, "mean_difference": -0.0625, "mean_absolute_difference_as_percent_of_the_mean_size": 3.9, "mean_absolute_difference_in_changes_between_members_as_percent_of_their_mean_size": 10.8}, "BEEF-vdW against rev-vdW-DF2": {"on_each_member's_sign": {"agree": 4, "disagree": 0}, "on_each_pair's_order": {"agree": 6, "disagree": 0}, "mean_difference": 0.305, "mean_absolute_difference_as_percent_of_the_mean_size": 19.0, "mean_absolute_difference_in_changes_between_members_as_percent_of_their_mean_size": 8.3}}}, {"quantity": "the change of work function, in eV", "methods_and_checks": ["Plane-wave PAW DFT in VASP 6.6.1, at 0 K with no vibrations. rev-vdW-DF2 relaxed the structures, and r²SCAN+rVV10, optB88-vdW and BEEF-vdW are single points on those. These calculations missed our marks against measured monolayers, as their changes of work function are off by 69 to 87%, mostly too negative, and their energies are unchecked. A second, harder search of 55 random layers found a packing over 0.1 eV lower for 3 of them, by up to 0.3 eV (16%). It moved their changes of work function, which depend strongly on the packing, by about 0.14 eV (12%) on average, and by up to 1.6 eV."], "members": [{"member": "R–COOH → RCOO* + ½ H₂", "rev-vdW-DF2": -2.15, "r²SCAN+rVV10": -2.36, "optB88-vdW": -2.11, "BEEF-vdW": -2.11}, {"member": "R–NH₂ → RNH₂*", "note": "Not every molecule has a bond to the face, going by distances.", "rev-vdW-DF2": -2.14, "r²SCAN+rVV10": -2.24, "optB88-vdW": -2.15, "BEEF-vdW": -2.14}, {"member": "R–PO(OH)₂ → RPO₃H* + ½ H₂", "note": "A proton has passed between the cell's heads, which hold 0 and 2 acidic H, so the equation gives only their average form. One of the face's Co has moved by 1.0 Å under the layer, and the values include that change of the face.", "rev-vdW-DF2": -2.56, "r²SCAN+rVV10": -2.74, "optB88-vdW": -2.54, "BEEF-vdW": -2.53}, {"member": "R–SH → RS* + ½ H₂", "rev-vdW-DF2": -1.52, "r²SCAN+rVV10": -1.62, "optB88-vdW": -1.48, "BEEF-vdW": -1.47}], "agreement": {"margin": 0.3, "all methods": {"on_each_member's_sign": {"agree": 4, "disagree": 0}, "on_each_pair's_order": {"agree": 5, "disagree": 0, "too_close_to_tell": 1}}, "r²SCAN+rVV10 against rev-vdW-DF2": {"on_each_member's_sign": {"agree": 4, "disagree": 0}, "on_each_pair's_order": {"agree": 5, "disagree": 0, "too_close_to_tell": 1}, "mean_difference": -0.148, "mean_absolute_difference_as_percent_of_the_mean_size": 7.0, "mean_absolute_difference_in_changes_between_members_as_percent_of_their_mean_size": 13.1}, "optB88-vdW against rev-vdW-DF2": {"on_each_member's_sign": {"agree": 4, "disagree": 0}, "on_each_pair's_order": {"agree": 5, "disagree": 0, "too_close_to_tell": 1}, "mean_difference": 0.0225, "mean_absolute_difference_as_percent_of_the_mean_size": 1.3, "mean_absolute_difference_in_changes_between_members_as_percent_of_their_mean_size": 5.4}, "BEEF-vdW against rev-vdW-DF2": {"on_each_member's_sign": {"agree": 4, "disagree": 0}, "on_each_pair's_order": {"agree": 5, "disagree": 0, "too_close_to_tell": 1}, "mean_difference": 0.03, "mean_absolute_difference_as_percent_of_the_mean_size": 1.4, "mean_absolute_difference_in_changes_between_members_as_percent_of_their_mean_size": 5.1}}}]}